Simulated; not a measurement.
{"material": "I4/mmm Sm₂O₂Te(103) on P-4m2 InGaSb₂(112) [zincblende (110)]", "family": "junctions of semiconductors and insulators", "design": {"substrate": "InGaSb2", "film": "Sm2O2Te", "fit": 1}, "method": "One abrupt interface between two stoichiometric slabs in vacuum, at 0 K, with the film strained to the substrate. Indices are on the axes of each space group's standard setting. Each crystal was relaxed beforehand in r²SCAN+rVV10 in VASP. The learned potential PET-MAD ranked its faces and endings, and with D3 chose the arrangement, and but for magnetic metals and some other magnets set the film's thinning and inner displacements and each slab's far face, which DFT holds as they are. r²SCAN+rVV10 in our DFT code (PAW, 480 eV, dipole correction) relaxed up to 6 Å on each side of the interface, and the same atoms of each slab alone, for up to three pairs of endings. The values are those of the pair with the highest work of separation less the cost of its two cuts, which is the potential's less what the bare slabs gain in DFT. Band edges are those of the unstrained bulk crystals in HSE06, plus any spin–orbit shift from r²SCAN in VASP, lined up by the atoms' potentials in each slab's middle, and followed to the interface along any field there.", "check_against_measurements": {"summary": "The valence offsets were compared with published measurements on 103 pairs, whatever face was measured, and the conduction offsets on 40, many of them derived from measured gaps. They were 0.91 and 0.93 eV off (root mean square). Half of the valence offsets were within 0.38 eV, but 19 missed by over 1 eV, and the worst by 3.9 eV. Sorted afterwards, those with a face that is said to be made neutral by a partly filled plane, or with a warning of a field, did no better than predicting no change, and those with a gap of over 6 eV were about 1.2 eV off. The work and the dipole are unchecked. About a fifth of the library was added after this comparison: most of its magnets, ordered alloys and semimetals, every crystal of over 24 atoms, and those with Pr, Nd or a noble gas.", "properties": {"valence offset": {"bar": "missed, with a mean error in a change of 0.92 eV, against a bar of 0.35 and 1.76 for predicting no change", "least_change_taken_as_resolved": "0.95 eV"}, "conduction offset": {"bar": "missed, with a mean error in a change of 0.70 eV, against a bar of 0.35 and 1.42 for predicting no change", "least_change_taken_as_resolved": "0.95 eV"}}}, "known_limit": "Where our DFT code holds a lanthanide's 4f shell in the core, it uses pslibrary's PAW files with an added f projector. That projector was set by agreement with VASP, so a repeat in VASP isn't wholly independent.", "warnings": ["The 4f electrons of Sm are held in the core, as for a trivalent atom, by pslibrary's PAW files with an added f projector that was set by agreement with VASP.", "InGaSb₂ is a small ordered cell, which stands for a crystal whose mixed atoms are usually disordered. Its gap and band edges may differ from a random one's by a few tenths of an eV.", "Nothing tests how far the two crystals would react in time, or whether this interface could be grown. Other faces, endings or oxygen contents can give very different values."], "caution": "Some of these results are doubtful; see the notes after them.", "substrate": {"formula": "InGaSb2", "space_group": "P-4m2", "lattice_lengths_A": [4.445, 4.445, 6.388], "face": "(112)", "cells_in_the_ending": 1, "outer_planes_before_relaxing": "InGaSb₂, InGaSb₂ at 2.3 Å", "on_the_relaxed_bare_face": "each element's outermost atom lies at a depth of 0.0 Å for Sb, 0.8 Å for In and 0.9 Å for Ga", "hse06_gap_eV": 0.11, "r2scan_rvv10_gap_without_spin_orbit_coupling_eV": 0.06, "spin_orbit_coupling_included": true, "bare_ionisation_energy_eV": 4.48, "bare_electron_affinity_eV": 4.37}, "film": {"formula": "Sm2O2Te", "space_group": "I4/mmm", "lattice_lengths_A": [3.991, 3.991, 12.676], "face": "(103)", "cells_in_the_ending": 1, "outer_planes_before_relaxing": "O, Sm₂Te at 0.7 Å, O at 1.5 Å, O at 2.9 Å", "on_the_relaxed_bare_face": "each element's outermost atom lies at a depth of 0.0 Å for O, 0.5 Å for Te and 0.7 Å for Sm", "note": "The lattice lengths are the unstrained crystal's, and the bare levels the strained film's.", "hse06_gap_eV": 2.03, "r2scan_rvv10_gap_without_spin_orbit_coupling_eV": 1.81, "spin_orbit_coupling_included": true, "bare_ionisation_energy_eV": 4.75, "bare_electron_affinity_eV": 2.72}, "fit": "3 cells of Sm₂O₂Te(103) on 2 of InGaSb₂(112), with [3-3-1] along [20-1], in 112.7 Å² and 185 atoms; the film is strained by +5.0% and +2.8% in the plane and −3.4% along its normal", "values": {"valence_offset_eV": -1.21, "conduction_offset_eV": 0.7, "work_of_separation_J_per_m2": 0.67, "shortest_distance_across_A": 1.93, "interface_dipole_eV": -0.95, "alignment": "straddling (type I), with the lower conduction edge in InGaSb₂ and the higher valence edge in InGaSb₂"}, "standard_errors": {}, "definitions": {"valence_offset_eV": "The film's valence edge less the substrate's.", "conduction_offset_eV": "The film's conduction edge less the substrate's.", "work_of_separation_J_per_m2": "The energy to part the interface into two relaxed slabs, with the film still strained.", "shortest_distance_across_A": "The shortest distance between an atom of the substrate and one of the film.", "interface_dipole_eV": "How far joining raises the film's levels against the substrate's, from where a common vacuum level puts them."}, "search": ["the learned potential PET-MAD, with D3's dispersion, relaxed 32 placings, and has a work of separation of 0.71 J/m² for this one", "InGaSb₂ ends, before relaxing and in one cell of its face, in InGaSb₂, InGaSb₂ at 2.3 Å", "Sm₂O₂Te ends, before relaxing and in one cell of its face, in O, Sm₂Te at 0.7 Å, O at 1.5 Å, O at 2.9 Å", "InGaSb₂'s indices are on its ordered cell's axes, and its (112) is the (110) face of its parent zincblende", "the potential has no spin, and was given Y in place of Sm"], "other_endings": [], "bonding": "shortest distance across 1.93 Å (O–Ga, the film's atom first); contacts within 1.17 times their covalent radii and 0.7 Å of both atoms' shortest: O–Ga 0.9 per nm² at 1.93 Å, Te–In 1.8 per nm² at 2.98–3.00 Å, Sm–Sb 4.4 per nm² at 3.19–3.82 Å", "structure": {"cell_A": [[6.286, 8.962, 0.0], [-6.286, 8.962, 0.0], [0.0, 0.0, 53.76]], "symbols": "Sb In Ga Sb Sb In Ga Sb Sb In Ga Sb Sb In Ga Sb Sb In Ga Sb Sb In Ga Sb Sb In Ga Sb Sb In Ga Sb Sb In Ga Sb Sb In Ga Sb Sb In Ga Sb Sb In Ga Sb Sb In Ga Sb Sb In Ga Sb Sb In Ga Sb Sb In Ga Sb Sb In Ga Sb Sb In Ga Sb Sb In Ga Sb Sb In Ga Sb O Sm Te Sm O O Sm Te Sm O O Sm Te Sm O O Sm Te Sm O O Sm Te Sm O O Sm Te Sm O O Sm Te Sm O O Sm Te Sm O O Sm Te Sm O O Sm Te Sm O O Sm Te Sm O O Sm Te Sm O O Sm Te Sm O O Sm Te Sm O O Sm Te Sm O O Sm Te Sm O O Sm Te Sm O O Sm Te Sm O O Sm Te Sm O O Sm Te Sm O O Sm Te Sm O", "substrate_atoms": 80, "positions_from_the_learned_potential_A": [[1.5, 8.56, 6.73], [-3.61, 10.96, 7.57], [2.7, 6.4, 7.64], [1.28, 4.32, 6.88], [-1.52, 15.33, 9.26], [0.08, 8.69, 9.21], [0.04, 4.2, 9.25], [-1.53, 11.01, 9.42], [1.57, 4.15, 11.47], [3.14, 6.47, 11.54], [-3.14, 10.95, 11.54], [1.57, 8.79, 11.62], [-1.57, 10.91, 13.71], [0.0, 4.26, 13.79], [0.0, 8.74, 13.79], [-1.57, 15.54, 13.86], [1.57, 8.7, 15.95], [-3.14, 11.02, 16.03], [3.14, 6.54, 16.03], [1.57, 4.38, 16.1], [-1.57, 15.46, 18.19], [0.0, 8.82, 18.27], [-0.0, 4.34, 18.27], [-1.57, 11.14, 18.34], [1.57, 4.29, 20.43], [3.14, 6.61, 20.51], [-3.14, 11.09, 20.51], [1.57, 8.93, 20.58], [-1.62, 11.03, 22.7], [0.05, 4.36, 22.8], [-0.01, 8.88, 22.73], [-1.56, 15.67, 22.8], [1.55, 8.75, 24.88], [-3.11, 11.16, 25.12], [3.1, 6.61, 24.91], [1.53, 4.47, 25.18], [-1.7, 15.45, 27.09], [5.98, 8.91, 27.15], [-0.35, 4.37, 27.16], [-1.37, 11.18, 27.34], [-4.79, 8.56, 6.73], [2.68, 10.96, 7.57], [-3.58, 6.4, 7.64], [1.28, 13.28, 6.88], [-1.52, 6.37, 9.26], [0.08, 17.65, 9.21], [0.04, 13.16, 9.25], [4.76, 11.01, 9.42], [1.57, 13.11, 11.47], [-3.14, 6.47, 11.54], [3.14, 10.95, 11.54], [-4.71, 8.79, 11.62], [4.71, 10.91, 13.71], [0.0, 13.23, 13.79], [-0.0, 17.71, 13.79], [-1.57, 6.58, 13.86], [-4.71, 8.7, 15.95], [3.14, 11.02, 16.03], [-3.14, 6.54, 16.03], [1.57, 13.34, 16.1], [-1.57, 6.5, 18.19], [-0.0, 17.78, 18.27], [0.0, 13.3, 18.27], [4.71, 11.14, 18.34], [1.57, 13.26, 20.43], [-3.14, 6.61, 20.51], [3.14, 11.09, 20.51], [-4.71, 8.93, 20.58], [4.73, 11.02, 22.64], [-0.04, 13.34, 22.69], [0.03, 17.84, 22.78], [-1.52, 6.7, 22.79], [-4.72, 8.86, 25.0], [3.1, 11.07, 24.9], [-3.07, 6.77, 24.94], [1.74, 13.52, 24.84], [-1.92, 6.55, 27.29], [-0.01, 8.72, 27.22], [-0.24, 13.35, 26.47], [4.41, 11.21, 27.3], [-2.46, 4.3, 47.03], [3.82, 11.14, 46.38], [-2.46, 8.53, 46.56], [1.72, 13.93, 46.38], [1.73, 11.91, 45.73], [3.82, 10.64, 44.28], [-4.56, 8.46, 43.89], [-2.46, 5.52, 43.84], [1.73, 11.24, 43.57], [-2.46, 9.13, 43.04], [-4.56, 7.8, 41.77], [1.73, 14.68, 41.21], [3.83, 11.54, 41.07], [-2.46, 8.4, 40.92], [-2.46, 6.32, 40.37], [1.73, 13.94, 38.97], [1.73, 11.86, 38.41], [-4.56, 8.72, 38.27], [-2.46, 5.58, 38.12], [3.82, 12.46, 37.57], [1.73, 11.12, 36.16], [-2.46, 9.04, 35.61], [1.73, 14.87, 35.46], [3.82, 11.72, 35.32], [3.82, 9.64, 34.76], [-2.45, 8.23, 33.53], [-2.44, 6.1, 32.87], [1.61, 11.84, 32.65], [-4.47, 8.91, 32.68], [-4.54, 6.74, 32.18], [-2.46, 5.4, 30.69], [3.34, 12.34, 30.09], [1.63, 8.85, 29.69], [1.72, 15.29, 30.04], [1.52, 13.15, 29.46], [1.73, 4.3, 47.03], [-4.56, 11.14, 46.38], [1.73, 8.53, 46.56], [-0.38, 4.97, 46.38], [-0.37, 2.95, 45.73], [-4.56, 10.64, 44.28], [-0.37, 8.46, 43.89], [1.73, 5.52, 43.84], [-0.37, 2.28, 43.57], [1.73, 9.13, 43.04], [-0.37, 7.8, 41.77], [-0.37, 5.72, 41.21], [1.73, 2.58, 41.07], [1.73, 8.4, 40.92], [1.73, 6.32, 40.37], [-0.37, 4.98, 38.97], [-0.37, 2.9, 38.41], [-0.37, 8.72, 38.27], [1.73, 5.58, 38.12], [1.73, 3.5, 37.57], [-0.37, 2.16, 36.16], [1.73, 9.04, 35.61], [-0.37, 5.91, 35.46], [1.73, 2.76, 35.32], [-4.56, 9.64, 34.76], [1.73, 8.34, 33.43], [1.73, 6.2, 32.98], [-0.58, 3.01, 32.6], [-0.41, 8.95, 32.66], [-0.38, 6.79, 32.2], [1.72, 5.51, 30.9], [1.84, 3.43, 30.18], [-0.08, 0.14, 30.05], [-0.33, 6.22, 30.08], [0.27, 4.36, 28.98], [-0.37, 13.26, 47.03], [-0.37, 11.14, 46.38], [5.92, 8.53, 46.56], [-2.47, 13.93, 46.38], [-2.46, 11.91, 45.73], [-0.37, 10.64, 44.28], [3.82, 8.46, 43.89], [-0.36, 14.49, 43.84], [-2.46, 11.24, 43.57], [5.92, 9.13, 43.04], [3.82, 7.8, 41.77], [3.82, 5.72, 41.21], [-0.37, 11.54, 41.07], [-0.37, 17.36, 40.92], [-0.37, 15.28, 40.37], [-2.46, 13.94, 38.97], [-2.46, 11.86, 38.41], [3.83, 8.72, 38.27], [-0.37, 14.54, 38.12], [-0.37, 12.46, 37.57], [-2.46, 11.12, 36.16], [5.92, 9.04, 35.61], [3.83, 5.91, 35.46], [-0.37, 11.72, 35.32], [-0.37, 9.64, 34.76], [-0.36, 17.28, 33.45], [-0.39, 15.16, 32.9], [-2.5, 11.98, 32.8], [3.85, 9.01, 32.69], [3.82, 6.89, 32.21], [-0.43, 14.57, 30.75], [-0.52, 12.48, 30.14], [-2.48, 9.06, 30.22], [3.74, 6.28, 30.11], [-2.54, 13.14, 29.66]], "relaxed_positions_A": [[1.5, 8.56, 6.73], [-3.61, 10.96, 7.57], [2.7, 6.4, 7.64], [1.28, 4.32, 6.88], [-1.52, 15.33, 9.26], [0.08, 8.69, 9.21], [0.04, 4.2, 9.25], [-1.53, 11.01, 9.42], [1.57, 4.15, 11.47], [3.14, 6.47, 11.54], [-3.14, 10.95, 11.54], [1.57, 8.79, 11.62], [-1.57, 10.91, 13.71], [0.0, 4.26, 13.79], [0.0, 8.74, 13.79], [-1.57, 15.54, 13.86], [1.57, 8.7, 15.95], [-3.14, 11.02, 16.03], [3.14, 6.54, 16.03], [1.57, 4.38, 16.1], [-1.57, 15.46, 18.19], [0.0, 8.82, 18.27], [0.0, 4.34, 18.27], [-1.57, 11.14, 18.34], [1.57, 4.29, 20.43], [3.14, 6.61, 20.51], [-3.14, 11.09, 20.51], [1.57, 8.93, 20.58], [-1.61, 11.02, 22.7], [0.05, 4.35, 22.82], [-0.01, 8.88, 22.73], [-1.56, 15.67, 22.79], [1.52, 8.72, 24.9], [-3.14, 11.17, 25.07], [3.1, 6.6, 24.89], [1.51, 4.48, 25.23], [-1.71, 15.43, 27.09], [5.98, 8.88, 27.16], [-0.4, 4.36, 27.22], [-1.41, 11.2, 27.31], [-4.79, 8.56, 6.73], [2.68, 10.96, 7.57], [-3.58, 6.4, 7.64], [1.28, 13.28, 6.88], [-1.52, 6.37, 9.26], [0.08, 17.65, 9.21], [0.04, 13.16, 9.25], [4.76, 11.01, 9.42], [1.57, 13.11, 11.47], [-3.14, 6.47, 11.54], [3.14, 10.95, 11.54], [-4.71, 8.79, 11.62], [4.71, 10.91, 13.71], [0.0, 13.23, 13.79], [0.0, 17.71, 13.79], [-1.57, 6.58, 13.86], [-4.71, 8.7, 15.95], [3.14, 11.02, 16.03], [-3.14, 6.54, 16.03], [1.57, 13.34, 16.1], [-1.57, 6.5, 18.19], [0.0, 17.78, 18.27], [0.0, 13.3, 18.27], [4.71, 11.14, 18.34], [1.57, 13.26, 20.43], [-3.14, 6.61, 20.51], [3.14, 11.09, 20.51], [-4.71, 8.93, 20.58], [4.73, 11.01, 22.63], [-0.04, 13.33, 22.69], [0.03, 17.83, 22.78], [-1.51, 6.7, 22.78], [-4.72, 8.85, 25.01], [3.06, 11.04, 24.86], [-3.06, 6.77, 24.92], [1.76, 13.51, 24.84], [-1.94, 6.57, 27.3], [-0.03, 8.76, 27.26], [-0.24, 13.35, 26.44], [4.41, 11.16, 27.24], [-2.46, 4.34, 47.3], [3.83, 11.19, 46.65], [-2.46, 8.57, 46.83], [1.73, 13.98, 46.65], [1.73, 11.96, 46.0], [3.83, 10.69, 44.55], [-4.55, 8.51, 44.16], [-2.45, 5.57, 44.11], [1.73, 11.29, 43.84], [-2.46, 9.18, 43.31], [-4.55, 7.84, 42.04], [1.74, 14.73, 41.48], [3.83, 11.59, 41.34], [-2.46, 8.44, 41.2], [-2.46, 6.36, 40.64], [1.73, 13.99, 39.24], [1.74, 11.91, 38.68], [-4.55, 8.77, 38.54], [-2.46, 5.63, 38.39], [3.83, 12.51, 37.84], [1.73, 11.17, 36.43], [-2.46, 9.09, 35.88], [1.74, 14.91, 35.74], [3.83, 11.77, 35.59], [3.83, 9.69, 35.03], [-2.45, 8.28, 33.7], [-2.44, 6.08, 33.07], [1.71, 11.87, 32.82], [-4.5, 9.0, 32.83], [-4.53, 6.78, 32.31], [-2.44, 5.4, 30.8], [3.51, 12.25, 30.12], [1.6, 8.95, 29.77], [1.75, 15.26, 30.09], [1.6, 13.06, 29.52], [1.74, 4.34, 47.3], [-4.55, 11.19, 46.65], [1.73, 8.57, 46.83], [-0.37, 5.01, 46.65], [-0.36, 3.0, 46.0], [-4.55, 10.69, 44.55], [-0.36, 8.51, 44.16], [1.74, 5.57, 44.11], [-0.36, 2.33, 43.84], [1.73, 9.18, 43.31], [-0.36, 7.84, 42.04], [-0.36, 5.77, 41.48], [1.74, 2.63, 41.34], [1.73, 8.44, 41.2], [1.73, 6.36, 40.64], [-0.36, 5.03, 39.24], [-0.36, 2.95, 38.68], [-0.36, 8.77, 38.54], [1.73, 5.63, 38.39], [1.73, 3.55, 37.84], [-0.36, 2.21, 36.43], [1.74, 9.09, 35.88], [-0.36, 5.95, 35.74], [1.73, 2.81, 35.59], [-4.55, 9.69, 35.03], [1.74, 8.36, 33.62], [1.74, 6.14, 33.14], [-0.45, 3.04, 32.84], [-0.4, 9.02, 32.82], [-0.38, 6.81, 32.34], [1.7, 5.49, 30.96], [1.8, 3.31, 30.25], [-0.15, 0.2, 30.13], [-0.34, 6.26, 30.14], [0.11, 4.25, 29.08], [-0.36, 13.3, 47.3], [-0.36, 11.19, 46.65], [5.92, 8.57, 46.83], [-2.46, 13.98, 46.65], [-2.46, 11.96, 46.0], [-0.36, 10.69, 44.55], [3.83, 8.51, 44.16], [-0.36, 14.53, 44.11], [-2.46, 11.29, 43.84], [5.92, 9.18, 43.31], [3.83, 7.84, 42.04], [3.83, 5.77, 41.48], [-0.36, 11.59, 41.34], [-0.36, 17.4, 41.2], [-0.36, 15.33, 40.64], [-2.46, 13.99, 39.24], [-2.46, 11.91, 38.68], [3.83, 8.77, 38.54], [-0.36, 14.59, 38.39], [-0.36, 12.51, 37.84], [-2.46, 11.17, 36.43], [5.93, 9.09, 35.88], [3.83, 5.95, 35.74], [-0.36, 11.77, 35.59], [-0.36, 9.69, 35.03], [-0.36, 17.3, 33.64], [-0.37, 15.1, 33.07], [-2.45, 12.09, 33.02], [3.85, 9.06, 32.85], [3.82, 6.88, 32.35], [-0.38, 14.52, 30.83], [-0.48, 12.32, 30.22], [-2.49, 9.2, 30.3], [3.76, 6.26, 30.16], [-2.53, 13.07, 29.72]], "largest_force_eV_per_A": 0.074}, "notes_on_the_results": {"warnings": ["r²SCAN inverts InGaSb₂'s bands, at least with spin–orbit coupling, so its shifts are those of its p and s levels at Γ, which were told apart once beforehand. Its edges are less sure for that.", "In the slab of Sm₂O₂Te, the elements' potentials have shifted from the bulk's by amounts that differ by 0.54 eV, and their mean places its edges."]}, "run_times": ["structure search with the learned potential PET-MAD and D3 (185 atoms): 259 s on 16 vCPUs (Intel Xeon).", "r²SCAN+rVV10 potentials and edges of a bulk crystal in our DFT code, 2 runs (4 to 5 atoms): 4 to 14 s each on 16 vCPUs (AMD EPYC, Intel Xeon).", "HSE06 band edges of a bulk crystal in our DFT code (4 atoms): 6 s on 16 vCPUs (AMD EPYC).", "HSE06 band edges of a bulk crystal in our DFT code (5 atoms): 119 s on 16 vCPUs (AMD EPYC).", "r²SCAN+rVV10 relaxation of a slab in our DFT code, 3 runs (80 to 185 atoms): 127 to 2,115 s each on 16 vCPUs (Intel Xeon).", "r²SCAN+rVV10 single point of a slab in our DFT code, 3 runs (80 to 185 atoms): 42 to 273 s each on 16 vCPUs (AMD EPYC)."]}